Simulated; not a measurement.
{"material": "P2₁/c TlAsS₂(001) on Fm-3m CaSe(100)", "family": "junctions of semiconductors and insulators", "design": {"substrate": "CaSe", "film": "TlAsS2", "fit": 1}, "method": "One abrupt interface between two stoichiometric slabs in vacuum, at 0 K, with the film strained to the substrate. Indices are on the axes of each space group's standard setting. Each crystal was relaxed beforehand in r²SCAN+rVV10 in VASP. The learned potential PET-MAD ranked its faces and endings, and with D3 chose the arrangement, and but for magnetic metals and some other magnets set the film's thinning and inner displacements and each slab's far face, which DFT holds as they are. r²SCAN+rVV10 in our DFT code (PAW, 480 eV, dipole correction) relaxed up to 6 Å on each side of the interface, and the same atoms of each slab alone, for up to three pairs of endings. The values are those of the pair with the highest work of separation less the cost of its two cuts, which is the potential's less what the bare slabs gain in DFT. Band edges are those of the unstrained bulk crystals in HSE06, plus any spin–orbit shift from r²SCAN in VASP, lined up by the atoms' potentials in each slab's middle, and followed to the interface along any field there.", "check_against_measurements": {"summary": "The valence offsets were compared with published measurements on 103 pairs, whatever face was measured, and the conduction offsets on 40, many of them derived from measured gaps. They were 0.91 and 0.93 eV off (root mean square). Half of the valence offsets were within 0.38 eV, but 19 missed by over 1 eV, and the worst by 3.9 eV. Sorted afterwards, those with a face that is said to be made neutral by a partly filled plane, or with a warning of a field, did no better than predicting no change, and those with a gap of over 6 eV were about 1.2 eV off. The work and the dipole are unchecked. About a fifth of the library was added after this comparison: most of its magnets, ordered alloys and semimetals, every crystal of over 24 atoms, and those with Pr, Nd or a noble gas.", "properties": {"valence offset": {"bar": "missed, with a mean error in a change of 0.92 eV, against a bar of 0.35 and 1.76 for predicting no change", "least_change_taken_as_resolved": "0.95 eV"}, "conduction offset": {"bar": "missed, with a mean error in a change of 0.70 eV, against a bar of 0.35 and 1.42 for predicting no change", "least_change_taken_as_resolved": "0.95 eV"}}}, "known_limit": "Our DFT code often warns that a k-mesh, which is shifted off Γ, lacks the crystal's symmetry. For 107 bulk crystals with that warning, the HSE06 gaps were within 0.1 eV of VASP's. Its effect on the slabs is untested.", "warnings": ["Only those faces of TlAsS₂ that have small cells were tried, so it may have one of lower energy.", "Nothing tests how far the two crystals would react in time, or whether this interface could be grown. Other faces, endings or oxygen contents can give very different values."], "substrate": {"formula": "CaSe", "space_group": "Fm-3m", "lattice_lengths_A": [5.92, 5.92, 5.92], "face": "(100)", "cells_in_the_ending": 1, "outer_planes_before_relaxing": "CaSe, CaSe at 3.0 Å", "on_the_relaxed_bare_face": "each element's outermost atom lies at a depth of 0.0 Å for Se and 0.1 Å for Ca", "hse06_gap_eV": 2.85, "r2scan_rvv10_gap_without_spin_orbit_coupling_eV": 2.46, "spin_orbit_coupling_included": true, "bare_ionisation_energy_eV": 5.03, "bare_electron_affinity_eV": 2.18}, "film": {"formula": "TlAsS2", "space_group": "P2_1/c", "lattice_lengths_A": [6.108, 11.357, 12.302], "face": "(001)", "cells_in_the_ending": 1, "outer_planes_before_relaxing": "Tl, TlS at 0.7 Å, AsS at 1.1 Å, S₂ at 1.5 Å", "on_the_relaxed_bare_face": "each element's outermost atom lies at a depth of 0.0 Å for Tl, 0.8 Å for S and 0.9 Å for As", "note": "The lattice lengths are the unstrained crystal's, and the bare levels the strained film's.", "hse06_gap_eV": 2.16, "r2scan_rvv10_gap_without_spin_orbit_coupling_eV": 1.78, "spin_orbit_coupling_included": true, "bare_ionisation_energy_eV": 5.24, "bare_electron_affinity_eV": 3.08}, "fit": "1 cell of TlAsS₂(001) on 4 of CaSe(100), with [100] along [001], in 70.1 Å² and 120 atoms; the film is strained by +4.3% and −3.1% in the plane and +0.3% along its normal", "values": {"valence_offset_eV": -0.14, "conduction_offset_eV": -0.84, "work_of_separation_J_per_m2": 0.46, "shortest_distance_across_A": 2.85, "interface_dipole_eV": 0.06, "alignment": "between types I and II, as the two valence edges are nearly level"}, "standard_errors": {}, "definitions": {"valence_offset_eV": "The film's valence edge less the substrate's.", "conduction_offset_eV": "The film's conduction edge less the substrate's.", "work_of_separation_J_per_m2": "The energy to part the interface into two relaxed slabs, with the film still strained.", "shortest_distance_across_A": "The shortest distance between an atom of the substrate and one of the film.", "interface_dipole_eV": "How far joining raises the film's levels against the substrate's, from where a common vacuum level puts them."}, "search": ["the learned potential PET-MAD, with D3's dispersion, relaxed 32 placings, and has a work of separation of 0.50 J/m² for this one", "CaSe ends, before relaxing and in one cell of its face, in CaSe, CaSe at 3.0 Å", "TlAsS₂ ends, before relaxing and in one cell of its face, in Tl, TlS at 0.7 Å, AsS at 1.1 Å, S₂ at 1.5 Å"], "other_endings": [], "bonding": "shortest distance across 2.85 Å (S–Ca, the film's atom first); contacts within 1.17 times their covalent radii and 0.7 Å of both atoms' shortest: S–Ca 4.3 per nm² at 2.85–3.10 Å, Tl–Se 1.4 per nm² at 3.08 Å, Tl–Ca 1.4 per nm² at 3.56 Å", "structure": {"cell_A": [[4.186, 4.186, 0.0], [-8.373, 8.373, 0.0], [0.0, 0.0, 56.0]], "symbols": "Ca Se Ca Se Ca Se Ca Se Ca Se Ca Se Ca Se Ca Se Ca Se Ca Se Ca Se Ca Se Ca Se Ca Se Ca Se Ca Se Ca Se Ca Se Ca Se Ca Se Ca Se Ca Se Ca Se Ca Se Ca Se Ca Se Ca Se Ca Se Tl Tl S As S S S As As S S S As S Tl Tl Tl Tl S As S S S As As S S S As S Tl Tl Tl Tl S As S S S As As S S S As S Tl Tl Tl Tl S As S S S As As S S S As S Tl Tl", "substrate_atoms": 56, "positions_from_the_learned_potential_A": [[0.0, 8.37, 6.73], [-2.09, 6.28, 6.62], [-2.09, 6.28, 9.59], [-0.0, 8.37, 9.63], [-4.19, 4.19, 12.57], [-2.09, 6.28, 12.57], [-2.09, 6.28, 15.53], [-4.19, 4.19, 15.53], [-4.19, 4.19, 18.49], [-2.09, 6.28, 18.49], [-2.1, 6.29, 21.44], [-4.19, 4.19, 21.47], [-4.19, 4.22, 24.49], [-2.08, 6.29, 24.37], [-4.19, 8.37, 6.73], [-2.09, 10.46, 6.62], [-6.28, 6.28, 9.59], [-4.19, 8.37, 9.63], [-4.19, 8.37, 12.57], [-2.09, 10.47, 12.57], [-6.28, 6.28, 15.53], [-4.19, 8.37, 15.53], [-4.19, 8.37, 18.49], [-2.09, 10.47, 18.49], [-2.09, 10.45, 21.49], [-4.19, 8.37, 21.46], [-4.19, 8.35, 24.47], [-2.13, 10.48, 24.47], [-4.19, 12.56, 6.73], [-6.28, 10.46, 6.62], [-6.28, 10.47, 9.59], [4.18, 4.19, 9.63], [0.0, 0.0, 12.57], [2.09, 2.09, 12.57], [2.09, 2.09, 15.53], [0.0, 0.0, 15.53], [0.0, 0.0, 18.49], [2.09, 2.09, 18.49], [-6.27, 10.46, 21.43], [4.18, 4.19, 21.4], [-8.34, 8.37, 24.27], [-6.29, 10.45, 24.33], [0.0, 4.19, 6.73], [2.09, 6.28, 6.62], [-2.09, 2.09, 9.59], [-0.0, 4.19, 9.63], [0.0, 4.19, 12.57], [2.09, 6.28, 12.57], [-2.09, 2.09, 15.53], [0.0, 4.19, 15.53], [0.0, 4.19, 18.49], [2.09, 6.28, 18.49], [-2.1, 2.11, 21.45], [0.0, 4.2, 21.43], [0.02, 4.21, 24.37], [-2.05, 2.09, 24.4], [-1.33, 8.32, 49.38], [-5.88, 8.44, 48.93], [-3.65, 6.32, 48.58], [-0.61, 4.71, 48.37], [0.7, 6.47, 48.33], [0.87, 3.0, 47.97], [-4.01, 10.76, 47.96], [2.86, 4.19, 47.77], [-3.3, 6.36, 46.42], [-1.53, 4.86, 46.21], [-2.13, 8.37, 46.22], [-5.7, 8.62, 45.92], [-3.91, 9.87, 45.82], [2.94, 4.49, 45.61], [0.88, 6.65, 45.31], [0.74, 2.38, 44.73], [-5.65, 6.58, 43.43], [-1.65, 6.38, 42.85], [-3.65, 8.64, 42.59], [3.21, 3.35, 42.43], [-7.54, 8.75, 42.26], [1.44, 4.81, 42.05], [-3.49, 4.04, 41.89], [-1.63, 2.64, 41.71], [-3.71, 8.95, 40.43], [-5.12, 10.8, 40.26], [-1.68, 10.02, 40.08], [-1.45, 6.47, 39.87], [-0.2, 8.27, 39.72], [-1.31, 2.58, 39.56], [-7.43, 8.93, 39.29], [0.73, 4.56, 38.71], [-3.56, 6.54, 37.46], [-3.77, 10.57, 36.88], [-1.52, 8.54, 36.6], [-2.62, 2.84, 36.45], [-1.37, 4.64, 36.3], [3.04, 5.27, 36.08], [-6.07, 8.7, 35.91], [0.89, 2.17, 35.73], [-1.2, 8.48, 34.45], [0.66, 7.07, 34.29], [-4.26, 6.31, 34.11], [-3.65, 10.74, 33.91], [-6.03, 7.78, 33.74], [0.83, 2.47, 33.58], [-1.18, 4.73, 33.31], [2.83, 4.54, 32.73], [-3.46, 8.85, 31.35], [-3.9, 4.23, 30.69], [-5.57, 6.73, 30.32], [1.23, 1.27, 30.37], [-5.39, 10.95, 30.3], [-0.56, 2.76, 30.37], [-1.62, 5.98, 29.67], [0.24, 4.67, 29.36], [-5.86, 6.96, 28.16], [-7.16, 8.92, 28.13], [-3.85, 7.97, 27.51], [-3.87, 4.47, 27.38], [-2.4, 6.13, 27.33], [0.15, 4.07, 27.21], [-5.34, 11.09, 27.3], [-1.89, 2.11, 27.48]], "relaxed_positions_A": [[0.0, 8.37, 6.73], [-2.09, 6.28, 6.62], [-2.09, 6.28, 9.59], [-0.0, 8.37, 9.63], [-4.19, 4.19, 12.57], [-2.09, 6.28, 12.57], [-2.09, 6.28, 15.53], [-4.19, 4.19, 15.53], [-4.19, 4.19, 18.49], [-2.09, 6.28, 18.49], [-2.11, 6.28, 21.44], [-4.19, 4.18, 21.47], [-4.2, 4.22, 24.5], [-2.09, 6.28, 24.4], [-4.19, 8.37, 6.73], [-2.09, 10.46, 6.62], [-6.28, 6.28, 9.59], [-4.19, 8.37, 9.63], [-4.19, 8.37, 12.57], [-2.09, 10.47, 12.57], [-6.28, 6.28, 15.53], [-4.19, 8.37, 15.53], [-4.19, 8.37, 18.49], [-2.09, 10.47, 18.49], [-2.09, 10.45, 21.49], [-4.19, 8.36, 21.46], [-4.19, 8.36, 24.47], [-2.13, 10.48, 24.47], [-4.19, 12.56, 6.73], [-6.28, 10.46, 6.62], [-6.28, 10.47, 9.59], [4.18, 4.19, 9.63], [0.0, 0.0, 12.57], [2.09, 2.09, 12.57], [2.09, 2.09, 15.53], [0.0, 0.0, 15.53], [0.0, 0.0, 18.49], [2.09, 2.09, 18.49], [-6.27, 10.45, 21.42], [4.18, 4.19, 21.4], [-8.35, 8.35, 24.27], [-6.3, 10.44, 24.33], [0.0, 4.19, 6.73], [2.09, 6.28, 6.62], [-2.09, 2.09, 9.59], [-0.0, 4.19, 9.63], [0.0, 4.19, 12.57], [2.09, 6.28, 12.57], [-2.09, 2.09, 15.53], [0.0, 4.19, 15.53], [0.0, 4.19, 18.49], [2.09, 6.28, 18.49], [-2.1, 2.11, 21.43], [0.0, 4.2, 21.43], [0.03, 4.19, 24.34], [-2.06, 2.09, 24.38], [-1.36, 8.36, 49.29], [-5.91, 8.48, 48.85], [-3.68, 6.37, 48.49], [-0.64, 4.75, 48.29], [0.67, 6.51, 48.24], [0.84, 3.04, 47.89], [-4.04, 10.81, 47.88], [2.83, 4.24, 47.68], [-3.33, 6.41, 46.34], [-1.56, 4.9, 46.12], [-2.16, 8.41, 46.14], [-5.73, 8.66, 45.83], [-3.94, 9.92, 45.73], [2.91, 4.53, 45.52], [0.85, 6.7, 45.22], [0.71, 2.42, 44.65], [-5.68, 6.62, 43.35], [-1.68, 6.42, 42.77], [-3.68, 8.69, 42.5], [3.18, 3.39, 42.34], [-7.57, 8.8, 42.18], [1.41, 4.85, 41.97], [-3.52, 4.09, 41.8], [-1.66, 2.68, 41.62], [-3.74, 8.99, 40.34], [-5.15, 10.84, 40.18], [-1.71, 10.07, 40.0], [-1.48, 6.52, 39.78], [-0.23, 8.31, 39.63], [-1.34, 2.62, 39.47], [-7.46, 8.97, 39.2], [0.7, 4.61, 38.62], [-3.59, 6.59, 37.37], [-3.8, 10.62, 36.79], [-1.55, 8.58, 36.52], [-2.65, 2.88, 36.37], [-1.4, 4.68, 36.21], [3.01, 5.31, 35.99], [-6.1, 8.74, 35.82], [0.86, 2.21, 35.65], [-1.23, 8.52, 34.36], [0.63, 7.11, 34.2], [-4.29, 6.35, 34.03], [-3.68, 10.79, 33.82], [-6.06, 7.82, 33.65], [0.8, 2.51, 33.49], [-1.21, 4.77, 33.23], [2.8, 4.58, 32.65], [-3.44, 8.82, 31.33], [-3.89, 4.25, 30.61], [-5.55, 6.7, 30.32], [1.27, 1.26, 30.38], [-5.34, 10.92, 30.29], [-0.54, 2.75, 30.34], [-1.59, 6.0, 29.69], [0.24, 4.69, 29.37], [-5.85, 6.94, 28.16], [-7.16, 8.91, 28.14], [-3.83, 7.98, 27.52], [-3.89, 4.47, 27.38], [-2.39, 6.12, 27.3], [0.11, 4.16, 27.2], [-5.37, 11.14, 27.31], [-1.89, 2.14, 27.46]], "largest_force_eV_per_A": 0.042}, "run_times": ["structure search with the learned potential PET-MAD and D3 (120 atoms): 194 s on 16 vCPUs (Intel Xeon).", "r²SCAN+rVV10 potentials and edges of a bulk crystal in our DFT code, 2 runs (2 to 32 atoms): 9 to 12 s each on 16 vCPUs (AMD EPYC).", "HSE06 band edges of a bulk crystal in our DFT code (2 atoms): 5 s on 16 vCPUs (AMD EPYC).", "HSE06 band edges of a bulk crystal in our DFT code (32 atoms): 22 s on 60 vCPUs (AMD EPYC).", "r²SCAN+rVV10 relaxation of a slab in our DFT code, 3 runs (56 to 120 atoms): 52 to 489 s each on 16 vCPUs (AMD EPYC).", "r²SCAN+rVV10 single point of a slab in our DFT code, 3 runs (56 to 120 atoms): 32 to 167 s each on 16 vCPUs (AMD EPYC, Intel Xeon)."]}